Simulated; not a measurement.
{"series": "The Σ59 (553)[1-10] symmetric tilt boundary in CsCl type crystals", "what_changes": "the crystal", "about": "These values are gathered from the members' own records, and the series may have further members that aren't given here. A pair of members is compared in the methods that have both. The methods disagree on it if two put it in opposite orders, each by more than any stated margin, and it's otherwise too close to tell if one is within that margin. Signs are counted likewise. A percentage is null where the mean size is within the margin. Agreement between methods doesn't show that they're right.", "quantities": [{"quantity": "the boundary's energy, in J/m²", "methods_and_checks": [{"for": ["CoAl"], "about": "DFT at 0 K in the DFT code, on the lowest form that a search with potentials found, but for any that was set aside. The boundary has the crystal's own composition. The parted faces keep the boundary's repeat, with no larger reconstruction, and may keep part of the boundary. A larger repeat or a further search may find a weaker cut. Our energies of conducting compounds' boundaries have no lab check, as we found no usable measurement."}, {"for": ["IrAl", "NiAl", "RhAl", "RuAl"], "about": "DFT at 0 K in the DFT code, on the lowest form that a search with potentials found, but for any that was set aside. r²SCAN relaxed it, and PBEsol and RPBE are single points, scaled to their own bulk volumes. The boundary has the crystal's own composition. The parted faces keep the boundary's repeat, with no larger reconstruction, and may keep part of the boundary. A larger repeat or a further search may find a weaker cut. Our energies of conducting compounds' boundaries have no lab check, as we found no usable measurement."}], "members": [{"member": "CoAl"}, {"member": "IrAl", "r²SCAN": 1.461, "PBEsol": 1.402, "RPBE": 1.213}, {"member": "NiAl", "r²SCAN": 1.108, "PBEsol": 1.016, "RPBE": 0.906}, {"member": "RhAl", "r²SCAN": 1.611, "PBEsol": 1.574, "RPBE": 1.361}, {"member": "RuAl", "r²SCAN": 1.498, "PBEsol": 1.47, "RPBE": 1.32}]}, {"quantity": "the work of separation, in J/m²", "methods_and_checks": [{"for": ["CoAl"], "about": "DFT at 0 K in the DFT code, on the lowest form that a search with potentials found, but for any that was set aside. The boundary has the crystal's own composition. The parted faces keep the boundary's repeat, with no larger reconstruction, and may keep part of the boundary. A larger repeat or a further search may find a weaker cut. Our energies of conducting compounds' boundaries have no lab check, as we found no usable measurement."}, {"for": ["IrAl", "NiAl", "RhAl", "RuAl"], "about": "DFT at 0 K in the DFT code, on the lowest form that a search with potentials found, but for any that was set aside. r²SCAN relaxed it, and PBEsol and RPBE are single points, scaled to their own bulk volumes. The boundary has the crystal's own composition. The parted faces keep the boundary's repeat, with no larger reconstruction, and may keep part of the boundary. A larger repeat or a further search may find a weaker cut. Our energies of conducting compounds' boundaries have no lab check, as we found no usable measurement."}], "members": [{"member": "CoAl"}, {"member": "IrAl", "r²SCAN": 3.42, "PBEsol": 3.62, "RPBE": 2.82}, {"member": "NiAl", "r²SCAN": 3.21, "PBEsol": 3.38, "RPBE": 2.6}, {"member": "RhAl", "r²SCAN": 3.16, "PBEsol": 3.35, "RPBE": 2.56}, {"member": "RuAl", "r²SCAN": 4.17, "PBEsol": 4.56, "RPBE": 3.62}]}, {"quantity": "the excess volume, in Å³/Å²", "methods_and_checks": [{"for": ["CoAl"], "about": "DFT at 0 K in the DFT code, on the lowest form that a search with potentials found, but for any that was set aside. The boundary has the crystal's own composition. The parted faces keep the boundary's repeat, with no larger reconstruction, and may keep part of the boundary. A larger repeat or a further search may find a weaker cut. Our energies of conducting compounds' boundaries have no lab check, as we found no usable measurement."}, {"for": ["IrAl", "NiAl", "RhAl", "RuAl"], "about": "DFT at 0 K in the DFT code, on the lowest form that a search with potentials found, but for any that was set aside. r²SCAN relaxed it, and PBEsol and RPBE are single points, scaled to their own bulk volumes. The boundary has the crystal's own composition. The parted faces keep the boundary's repeat, with no larger reconstruction, and may keep part of the boundary. A larger repeat or a further search may find a weaker cut. Our energies of conducting compounds' boundaries have no lab check, as we found no usable measurement."}], "members": [{"member": "CoAl"}, {"member": "IrAl", "r²SCAN": 0.56}, {"member": "NiAl", "r²SCAN": 0.37}, {"member": "RhAl", "r²SCAN": 0.46}, {"member": "RuAl", "r²SCAN": 0.27}]}]}